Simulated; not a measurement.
{"subject": "The ideal tensile strength of the Σ9 (221)[1-10] symmetric tilt boundary of Al (fcc), with Ga in place of Al", "series": ["Tensile strength of the Σ9 (221)[1-10] symmetric tilt boundary of Al (fcc) with guests, at 2.1 atoms per nm²", "Tensile strength of grain boundaries of Al (fcc) with Ga"], "method": "Plane-wave PAW DFT in VASP 6.6.1 (our patched build, which its runs name), at 0 K, without vibrations or spin–orbit coupling. A periodic bicrystal is stretched along its boundaries' normal, with its width held at the bulk's and no shear strain, and its atoms are relaxed at each step. The strength is the highest normal stress on that path. r²SCAN, PBEsol and RPBE each have a path of their own, on their own lattice and with their own random shaking. The cell is too small for a crack or a dislocation to start locally, so this is an ideal strength, far above a real one. The cell has 80 sites, is 5.6 Å across at its narrowest, and has two equivalent boundaries about 14 Å apart. Their starting form was proposed by a search on potentials, relaxed by DFT in our DFT code, and scaled to VASP's lattice. Strains count from that clean cell's height. Each boundary has one Ga atom for every 0.48 nm², started at the site that was lowest for it in a wider cell, though another may be lower at this coverage. Whether so much would gather there isn't tested. A large guest's path starts compressed, and that of a small one on a site may start stretched. The clean boundary is pulled in the same cell, which may be wider than its smallest repeat, and so weaker. The steps are of 3% strain, until the stress has fallen by a fifth, or for three steps after its highest. A bicrystal goes on past such a fall while it has slid more than it has opened, and for up to six steps after its highest while its stress is rising again. Two more, of 1.5% and 0.75%, then start from the highest point so far, and from any earlier peak that it fell a fifth from. Each step's start is shaken by 0.02 Å, and relaxed without symmetry, by an optimiser of ours, to 0.008 eV/Å, or until its stress is 30% under the highest. So a stress that is marked as not fully relaxed shows only where we stopped, and might have fallen to nothing. No test for saddles follows, and the highest point usually lies slightly past an instability. The datasets are Al and Ga_d, the cutoff is 450 eV, and the Gaussian smearing is 0.15 eV. The bicrystal's mesh is 8×5×2. Stresses are corrected for the basis's own (Pulay) stress, which was found from the bulk's energies, and is +0.0 GPa in r²SCAN. The k-points that are listed for the lattice's runs are counted before the crystal's symmetry reduced them. The paths have no spin.", "known_errors": "In our tests, other shaking and a finer k-mesh changed 15 strengths of six boundaries by a median 2%, but one by over 10% (Cu with Bi), and moved Cu's stresses before the peak by up to 9% of its strength, and Al's by about 5%. Merely rerunning an Ir boundary that rearranges changed its strength by up to 12%. Doubling the cell's narrow side lowered the strength of Mo's Σ5 (310) by 11%, and made the Σ3 (111) of Mo and W give way sooner too, but didn't change that of NiAl's Σ5 (310). A second code, our DFT code, with the unstretched cell's height and shear relaxed, gave seven r²SCAN strengths from 5% lower to 0.5% higher. ", "lab_check": "This sort passed its lab check, of the sign of a guest's effect in metals, but with no margin. By the median of two or three boundaries, r²SCAN had the right sign for 36 of 37 pairs of guest and metal that mechanical tests find embrittled, and for 4 of 6 that they find strengthened. Three of those six changes are within 2% of zero, and it wrongly has Th weaken Ir by about 30%. Two more pairs had too few values. Most of the measurements are loose, and the strengths' sizes are unchecked.", "doubts": ["Some of these results are doubtful; see the notes after them."], "the_clean_boundary": {"strain_percent_and_stress_GPa": {"r²SCAN": [[0.0], [6.0], [9.0, 7.7], [12.0, 8.3], [15.0, 8.5], [18.0, 9.3], [19.5, 9.4], [20.25, 7.3], [21.0, 7.5], [24.0, 7.9], [27.0, 8.1], [30.0, 9.2], [33.0, 7.8]], "PBEsol": [[0.0], [6.0], [9.0, 7.0], [12.0, 7.4], [15.0, 8.0], [18.0, 8.8], [21.0, 8.5], [24.0, 9.3], [24.75, 7.9], [25.5, 8.2], [27.0, 6.5, "not fully relaxed"]], "RPBE": [[0.0], [6.0], [9.0, 6.2], [12.0, 6.6], [15.0, 7.2], [18.0, 7.7], [18.75, 7.9], [19.5, 6.6], [21.0, 5.2, "not fully relaxed"]]}, "last_stress_before_it_first_gave_way_GPa": {"PBEsol": 8.8}, "strength_GPa": {"r²SCAN": 9.4, "PBEsol": 9.3, "RPBE": 7.9}, "r²SCAN_at_the_highest_stress": {"mean_sideways_stress_GPa": 8.5, "shear_stress_on_the_plane_GPa": 0.0}, "r²SCAN_structures": {"most_stretched_bond": {"atoms": "Al–Al", "length_A": {"at_0_percent": 2.84, "at_the_highest_stress": 4.24}, "its_nearer_atom_from_a_boundary_A": 2.5}, "roomiest_hole": {"at_0_percent": {"radius_to_the_nearest_nucleus_A": 2.2, "that_atom's_first_distance_from_a_boundary_A": 1}, "at_the_highest_stress": {"radius_to_the_nearest_nucleus_A": 2.4, "that_atom's_first_distance_from_a_boundary_A": 1}, "at_33_percent": {"radius_to_the_nearest_nucleus_A": 2.7, "that_atom's_first_distance_from_a_boundary_A": 1}}, "largest_sideways_slip_between_neighbours_A": {"at_the_highest_stress": 0.6, "at_33_percent": 1.6}}}, "the_boundary_with_Ga": {"strain_percent_and_stress_GPa": {"r²SCAN": [[0.0, 0.0], [3.3], [6.0, 5.6], [9.0, 7.5], [12.0, 8.5], [15.0, 8.2], [18.0, 9.1], [19.5, 9.1], [20.25, 7.2, "not fully relaxed"], [21.0, 6.1, "not fully relaxed"]], "PBEsol": [[0.0], [3.3], [6.0], [9.0, 6.8], [12.0, 7.3], [15.0, 7.9], [18.0, 8.6], [21.0, 8.5], [24.0, 7.7], [27.0, 8.6], [30.0, 9.6], [30.75, 9.7], [31.5, 6.3, "not fully relaxed"], [33.0, 6.2, "not fully relaxed"]], "RPBE": [[0.0, 0.3], [2.8], [6.0, 4.5], [9.0, 5.9], [12.0, 6.6], [15.0, 7.0], [18.0, 7.5], [18.75, 7.7], [19.5, 5.2, "not fully relaxed"], [21.0, 5.2, "not fully relaxed"]]}, "last_stress_before_it_first_gave_way_GPa": {"r²SCAN": 8.5, "PBEsol": 8.6}, "strength_GPa": {"r²SCAN": 9.1, "PBEsol": 9.7, "RPBE": 7.7}, "r²SCAN_at_the_highest_stress": {"mean_sideways_stress_GPa": 8.4, "shear_stress_on_the_plane_GPa": 0.0}, "r²SCAN_structures": {"most_stretched_bond": {"atoms": "Al–Al", "length_A": {"at_0_percent": 2.85, "at_the_highest_stress": 4.22}, "its_nearer_atom_from_a_boundary_A": 2.5}, "roomiest_hole": {"at_0_percent": {"radius_to_the_nearest_nucleus_A": 2.2, "that_atom's_first_distance_from_a_boundary_A": 3}, "at_the_highest_stress": {"radius_to_the_nearest_nucleus_A": 2.4, "that_atom's_first_distance_from_a_boundary_A": 1}, "at_21_percent_not_fully_relaxed": {"radius_to_the_nearest_nucleus_A": 3.0, "that_atom's_first_distance_from_a_boundary_A": 2}}, "largest_sideways_slip_between_neighbours_A": {"at_the_highest_stress": 0.6, "at_21_percent_not_fully_relaxed": 0.7}}}, "result": {"strength_GPa": {"r²SCAN": 9.1, "PBEsol": 9.7, "RPBE": 7.7}, "change_from_the_clean_boundary_percent": {"r²SCAN": -3.2, "PBEsol": 4.7, "RPBE": -2.5}, "agreement": "The methods span 21% of the highest strength. In r²SCAN, PBEsol and RPBE it's within 10% of the clean boundary, which is too close to tell. In r²SCAN, PBEsol and RPBE a boundary rearranged before its highest stress, so that comparison is less sure."}, "structure": {"about": "The bicrystal at its highest stress, relaxed in r²SCAN, in Cartesian Å. Its boundaries began near 0.5 and 0.0 of its height.", "cell": [[5.641, 0.0, 0.0], [2.82, 8.461, 0.0], [0.0, 0.0, 32.772]], "atoms": ["Al 7.07 4.74 0.54", "Al 5.66 6.62 2.25", "Al 1.43 0.70 2.09", "Al 5.66 3.26 2.68", "Al 7.06 5.36 4.45", "Al 5.65 -0.36 4.71", "Al 1.42 2.23 5.02", "Al 5.65 4.27 6.75", "Al 7.06 6.92 7.02", "Al 5.65 1.11 7.34", "Al 1.41 3.12 9.04", "Al 5.64 5.77 9.37", "Al 7.05 8.41 9.63", "Al 5.64 1.99 11.37", "Al 1.41 4.59 11.68", "Al 5.64 7.33 11.94", "Al 1.40 0.96 13.71", "Al 5.63 3.52 14.27", "Al 7.05 6.07 14.15", "Al 1.41 3.69 16.92", "Al 5.64 1.84 18.60", "Al 7.06 7.74 18.57", "Al 5.64 5.16 19.03", "Al 1.41 3.11 20.83", "Al 5.65 8.83 21.11", "Al 7.06 6.22 21.37", "Al 5.65 4.20 23.14", "Al 1.42 1.54 23.39", "Al 5.65 7.34 23.71", "Al 7.06 5.35 25.43", "Al 5.65 2.69 25.74", "Al 1.42 0.04 26.00", "Al 5.65 6.48 27.76", "Al 7.06 3.86 28.05", "Al 5.66 1.12 28.30", "Al 7.07 7.53 30.10", "Al 5.66 4.96 30.58", "Al 1.43 2.40 30.53", "Al 5.66 0.55 32.21", "Al 2.83 6.62 2.24", "Al 4.25 0.72 2.09", "Al 2.83 3.26 2.67", "Al 4.24 5.36 4.45", "Al 2.83 -0.36 4.71", "Al 4.24 2.24 5.02", "Al 2.83 4.27 6.75", "Al 4.24 6.92 7.02", "Al 2.83 1.11 7.34", "Al 4.23 3.12 9.04", "Al 2.82 5.77 9.37", "Al 4.23 8.41 9.63", "Al 2.82 1.99 11.37", "Al 4.23 4.59 11.68", "Al 2.82 7.33 11.94", "Al 4.23 0.96 13.71", "Al 2.81 3.51 14.27", "Al 4.22 6.07 14.14", "Al 2.81 7.95 15.85", "Al 4.23 3.69 16.92", "Al 2.82 1.85 18.64", "Al 4.23 7.74 18.56", "Al 2.82 5.16 19.03", "Al 4.24 3.11 20.84", "Al 2.83 8.84 21.08", "Al 4.24 6.22 21.37", "Al 2.83 4.19 23.13", "Al 4.24 1.54 23.40", "Al 2.83 7.35 23.70", "Al 4.24 5.35 25.42", "Al 2.83 2.69 25.73", "Al 4.24 0.04 26.00", "Al 2.83 6.48 27.76", "Al 4.24 3.86 28.02", "Al 2.83 1.12 28.30", "Al 4.25 7.53 30.10", "Al 2.84 4.96 30.58", "Al 4.25 2.39 30.49", "Al 2.84 0.55 32.21", "Ga 5.63 7.92 15.82", "Ga 4.25 4.77 0.57"]}, "notes_on_the_results": {"doubts": ["In r²SCAN and PBEsol, the boundary with Ga gave way in part before its highest stress, so that is a rearranged structure's, and may depend much on the steps and the shaking.", "In PBEsol, the clean boundary gave way in part before its highest stress, so that is a rearranged structure's, and may depend much on the steps and the shaking.", "In RPBE, the clean boundary left its starting form before its highest stress, as neighbours slid by over 1 Å, so that is a rearranged structure's."]}, "run_times": ["r²SCAN stresses of the perfect crystal, for its lattice, in VASP (1 atoms): 55 s on 16 vCPUs (AMD EPYC).", "PBEsol stresses of the perfect crystal, for its lattice, in VASP (1 atoms): 21 s on 16 vCPUs (AMD EPYC).", "RPBE stresses of the perfect crystal, for its lattice, in VASP (1 atoms): 25 s on 16 vCPUs (Intel Xeon).", "r²SCAN relaxation in VASP, 24 runs (80 atoms): 1,412 to 29,737 s each on 32 vCPUs (AMD EPYC, Intel Xeon).", "PBEsol relaxation in VASP, 26 runs (80 atoms): 660 to 8,153 s each on 32 vCPUs (AMD EPYC, Intel Xeon).", "RPBE relaxation in VASP, 20 runs (80 atoms): 653 to 8,208 s each on 32 vCPUs (AMD EPYC, Intel Xeon)."]}